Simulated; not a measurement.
{"formula": "Co4AlSe8", "space_group": "F-43m", "property": "plasma frequency and Fermi velocity", "method": {"name": "r²SCAN", "program": "The DFT code and BoltzTraP2 26.3.1", "known_error": "In our tests on 28 metals, its plasma frequencies missed the measured ones by 13% in the median and were mostly too high, most of all in the magnets Fe and FeSn, at 1.7 and 2.6 times the measured."}, "notes": ["BoltzTraP2 interpolated the bands from 45 irreducible k-points. The sums over the Fermi surface are at 300 K, without spin–orbit coupling. The plasma frequency is Drude's, unscreened. All electrons are taken to have one mean free path λ, which isn't calculated. Correlations that make electrons heavier are left out."], "values": {"plasma_frequency_eV": 1.28, "rms_fermi_velocity_1e5_m_per_s": 1.18, "resistivity_times_mean_free_path_1e-16_ohm_m2": 38.5}, "structure": {"cell": {"a": 10.051}, "sites": [["Co", "16e", 0.3792, 0.3792, 0.3792], ["Al", "4a", 0, 0, 0], ["Se", "16e", 0.1376, 0.1376, 0.1376], ["Se", "16e", 0.6115, 0.6115, 0.6115]], "relaxed_in": "r²SCAN", "starting_structure": "a guess, made by putting other elements into a known structure and scaling its cell"}, "ground_state": {"method": "r²SCAN", "program": "dft", "energy_above_hull_meV_per_atom": 43, "magnetic_order": "none"}, "notes_on_the_results": {"notes": ["On their own k-mesh, these sums have 0.87 states per eV and atom at the Fermi level.", "The remaining notes are on the crystal's structure and ground state.", "The ground state's Fermi level lies less than 0.1 eV below a gap of about 0.7 eV, with 1 hole between them for every 13 atoms."]}, "run_times": {"this_property": ["r²SCAN single point with band energies, 2 runs (13 atoms, 6×6×6 k-mesh): 27 s (bands at 20 k-points) and 45 s (bands at 45 k-points) on 4 vCPUs (Intel Xeon).", "r²SCAN single point with band energies (13 atoms, 6×6×6 k-mesh, bands at 320 k-points): 56 s on 16 vCPUs (Intel Xeon).", "BoltzTraP2, band interpolation and Boltzmann transport, 2 runs (13 atoms, 5 bands): 2 s (20 irreducible k-points) and 3 s (45 irreducible k-points) on 4 vCPUs (Intel Xeon).", "Together these used 20 vCPU-minutes."]}}